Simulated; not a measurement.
{"reaction": "Ti(N(CH3)2)3Cp + HCOOH → Ti(N(CH3)2)3(HCOO) + CpH", "what": "Protolysis in the gas: the HCOO of HCOOH takes the place of Cp on Ti, and that leaves with its H.", "abbreviations": {"CpH": "cyclopentadiene, C5H6", "Cp": "cyclopentadienyl, C5H5", "HCOO": "formate"}, "about": "One reaction of two uncharged molecules in the gas. The first is a precursor for atomic layer or chemical vapour deposition, a fragment of one or the product of its earlier exchanges, and the other a co-reactant, etchant, by-product or radical that it may meet. Such reactions run where doses overlap, and are only analogues of those on a surface. The reaction was listed by rule, so the same pair may react faster in another way, and its molecules may never have been made. Each is taken as a monomer, though some, such as BH3 and many of Al's, dimerise. Formulas show which atoms are joined, and no multiple bonds.", "method": {"program": "PySCF 2.15.1, in Gaussian basis sets with density fitting. Elements beyond Kr have scalar-relativistic core potentials, and lighter ones no relativity.", "search": "The learned potential OrbMol-v2 searched each molecule's shapes, conformers and spins. It sought the path from random guesses with the bonds half made, and by drawing the free molecules together, and followed each saddle down on both sides. Isomers of one complex are taken to interconvert freely.", "structures": "The lowest few forms of each molecule and the lowest path's saddles were relaxed in ωB97X-D3(BJ), in def2-TZVP with def2-SVP on C and H. So were that path's intermediates, and the reactants' complex and the deepest one where the potential binds them by over 34 kJ/mol, in one whole spin. That functional also gave the harmonic vibrations (by finite differences), the dipoles, the Mayer bond orders and the Hirshfeld charges, whose free atoms are spherical, spin-restricted Hartree–Fock ones.", "energies": "Single points on those structures in def2-TZVPD, with no counterpoise correction. ωB97M-V is the main method, and each molecule has the spin that is lowest in it. Open shells are unrestricted, and so is a singlet saddle, pair's complex or molecule with a partly filled d shell, where ωB97X-D3(BJ) finds that lower. Those states were tested for stability only in that functional, from which the others start. The d⁰ molecules of Cr, Ru and Os were tested too, unless a doubt says otherwise, but are taken as open shells only where all four functionals prefer that by 8 kJ/mol or more, since exact exchange favours it. Other singlet molecules are restricted and untested. r²SCAN has no exact exchange, and usually puts barriers too low. Spin–orbit coupling is left out, but for the levels of free O, OH and halogen atoms, which are from separate first-order PBE0 runs in our DFT code.", "thermal_terms": "Ideal gases at 1 bar, of rigid rotors with unscaled harmonic vibrations, each in one conformer. The entropy of modes under about 100 cm⁻¹ is damped by Grimme's formula. All the methods share these terms.", "rates": "Transition-state theory from the free reactants over each saddle, with Eckart's tunnelling. That is in series with their meeting, as hard spheres 5 Å across, and with the products' parting, by detailed balance with such a meeting (or for a single product, with its falling apart at kT/h). They're forward rates, in the limit of high pressure, with any complex in a steady state. An error of 10 kJ/mol changes one eightfold at 300 °C. The shared entropies' error can be tenfold too, and isn't in the spread."}, "known_errors": ["Against measurements on small molecules, ωB97M-V missed three of our five marks. Its reaction enthalpies are off by 7 kJ/mol on average (8%) in 27 cases with no transition metal, which passed, and by 20 (24%) in 14 with one, which missed. Its 16 rates of abstraction are off threefold on average, which passed. Its 12 other rates are off twentyfold, and their changes between like cases by 106%, which missed. The worst are its only two of transition metals: Ti(NMe2)4 with NH3 is ten million times too slow, for no known reason, and Fe(CO)4 with H2, which changes spin, 20,000 times too fast. Its 20 activation energies are off by 7 kJ/mol (42%), which missed. In that order CCSD(T), which lacks that Ti case, is off by 6%, 16%, elevenfold, eightfold and 21%. Four more cases have no calculated rate. Nearly all the rates are of silanes and germanes, and none is of Mo, W, Ru, Rh or Ir, nor of an exchange between centres, a silylation, an addition to an oxo or a transfer of O.", "In 47 random cases with a rate, most of them small, a separate search from other random starts gave one over ten times higher in 1 (2%), by 300,000 times, and over ten times lower in 2.", "DFT refines only the potential's lowest saddle for a stage, unless that fails. "], "molecules": {"Ti(N(CH3)2)3Cp": {"spin": "singlet", "reacting_bonds": ["Ti–C 2.39 Å, order 0.39; summed over that group's 5 donor atoms, 1.74"], "dipole_D": 0.39, "symmetry_number": 1}, "HCOOH": {"spin": "singlet", "reacting_bonds": ["H–O 0.97 Å, order 0.95"], "dipole_D": 1.52, "symmetry_number": 1}, "Ti(N(CH3)2)3(HCOO)": {"spin": "singlet", "reacting_bonds": ["Ti–O 2.14 Å, order 0.50; summed over that group's 2 donor atoms, 0.92"], "dipole_D": 1.25, "symmetry_number": 1}, "CpH": {"spin": "singlet", "reacting_bonds": ["H–C 1.11 Å, order 0.92"], "dipole_D": 0.49, "symmetry_number": 2}}, "reaction_enthalpy_at_298_K_kJ_mol": {"ωB97M-V": -27.0, "PW6B95-D3(BJ)": -16.8, "PBE0-D3(BJ)": -22.9, "r²SCAN-D4": -34.6, "range": "17.8 kJ/mol, 70% of their mean size", "signs": "agree"}, "of_which_zero_point_kJ_mol": -5.4, "reaction_entropy_at_298_K_J_mol_K": 19.9, "ωB97M-V_reaction_free_energy_at_1_bar_kJ_mol": {"100 °C": -34.0, "200 °C": -35.5, "300 °C": -36.8, "400 °C": -38.0}, "paths": [{"whole_spin": "singlet", "tries": 248, "path": "The lowest found. A lower one may exist.", "stages": [{"saddle_between": "the reactants' complex and the products' complex, by descents on the potential, whose saddle is like this one", "imaginary_mode_cm-1": "1430i", "enthalpy_over_the_free_reactants_at_298_K_kJ_mol": {"ωB97M-V": 76.0, "PW6B95-D3(BJ)": 75.9, "PBE0-D3(BJ)": 61.3, "r²SCAN-D4": 42.0, "range": "34.0 kJ/mol, 53% of their mean size", "signs": "agree"}, "of_which_zero_point_kJ_mol": -12.5, "entropy_at_298_K_J_mol_K": -178.7, "parting": ["Ti–C 2.54 Å, order 0.31; summed over that group's 5 donor atoms, 0.71", "H–O 1.25 Å, order 0.44"], "forming": ["Ti–O 2.12 Å, order 0.39", "H–C 1.41 Å, order 0.46"], "charge_on_the_first_reactants_atoms_e": 0.05, "structure_Å": "Ti 0.00 0.00 0.00; C -0.39 -2.93 -0.43; H -0.62 -3.54 0.47; H 0.05 -3.61 -1.18; H -1.33 -2.54 -0.83; N 0.53 -1.84 -0.12; C 1.79 -2.38 0.35; H 2.50 -1.56 0.58; H 2.26 -3.04 -0.41; H 1.67 -2.98 1.27; C 2.55 0.50 -1.44; H 2.00 -0.03 -2.23; H 3.47 -0.08 -1.23; H 2.86 1.48 -1.84; N 1.74 0.64 -0.26; C 2.41 1.31 0.84; H 1.80 1.26 1.76; H 3.38 0.83 1.07; H 2.59 2.38 0.63; C -0.71 -0.68 -2.81; H -1.53 -1.35 -3.14; H 0.20 -1.29 -2.69; H -0.54 0.06 -3.61; N -1.05 -0.04 -1.55; C -2.31 0.67 -1.61; H -3.13 -0.01 -1.93; H -2.27 1.51 -2.33; H -2.57 1.08 -0.62; C -0.43 -0.52 2.56; H 0.48 -1.13 2.51; C -1.60 -0.74 1.82; H -1.77 -1.53 1.09; C -2.62 0.16 2.31; H -3.63 0.24 1.91; C -2.08 0.88 3.35; H -2.59 1.66 3.92; C -0.68 0.55 3.49; H -0.10 0.68 4.41; O -0.64 1.95 0.51; C -0.37 2.94 1.23; H -0.39 3.94 0.75; O -0.08 2.92 2.46; H -0.31 1.77 2.89"}], "lowest_complexes_found": [{"what": "the reactants' complex", "enthalpy_over_the_free_reactants_at_298_K_kJ_mol": {"ωB97M-V": -48.5, "PW6B95-D3(BJ)": -45.3, "PBE0-D3(BJ)": -50.0, "r²SCAN-D4": -50.7, "range": "5.4 kJ/mol, 11% of their mean size", "signs": "agree"}, "entropy_at_298_K_J_mol_K": -182.8, "parting": ["Ti–C 2.36 Å, order 0.44; summed over that group's 5 donor atoms, 1.95", "H–O 1.06 Å, order 0.78"], "forming": ["Ti–O 3.75 Å, order 0.03", "H–C 2.91 Å, order 0.00"], "other_bonds_between_the_two": ["N–H 1.57 Å, order 0.18"], "charge_on_the_first_reactants_atoms_e": 0.15}]}], "rates": {"°C": [100, 200, 300, 400], "log10_rate_constant_cm3_per_molecule_and_s": {"ωB97M-V": [-25.7, -23.6, -22.1, -21.1], "PW6B95-D3(BJ)": [-25.7, -23.6, -22.1, -21.0], "PBE0-D3(BJ)": [-23.7, -22.0, -20.8, -19.9], "r²SCAN-D4": [-21.0, -19.9, -19.0, -18.4], "range": [4.7, 3.7, 3.1, 2.7]}, "ωB97M-V_log10_chance_per_collision": [-16.3, -14.2, -12.8, -11.7], "ωB97M-V_limited_at_300_°C_by": "a saddle", "ωB97M-V_tunnelling_factor_at_the_highest_saddle": [4.9, 2.5, 1.8, 1.5]}, "doubts": ["Some of these results are doubtful; see the notes after them."], "notes_on_the_results": {"doubts": ["On the potential the singlet saddle's descent towards the reactants stops in a strained form, about 63 kJ/mol over them. The way between the two wasn't sought, so the barrier may be higher."]}, "run_times": ["search over shapes, conformers and spins, with the learned potential OrbMol-v2, 2 runs (32 to 38 atoms): 189 to 296 s each on 16 vCPUs (AMD EPYC).", "ωB97X-D3(BJ) relaxations and vibrations, and single points in four functionals, in PySCF, 2 runs (32 to 38 atoms): 4,929 to 7,321 s each on 16 vCPUs (AMD EPYC).", "search over shapes, conformers and spins, with the learned potential OrbMol-v2, 2 runs (5 to 11 atoms): 20 to 21 s each on 4 vCPUs (AMD EPYC).", "ωB97X-D3(BJ) relaxations and vibrations, and single points in four functionals, in PySCF, 2 runs (5 to 11 atoms): 63 to 154 s each on 4 vCPUs (AMD EPYC).", "search for a reaction's path, with the learned potential OrbMol-v2 (43 atoms): 5,899 s on 16 vCPUs (AMD EPYC).", "ωB97X-D3(BJ) saddle search and vibrations, and single points in four functionals, in PySCF (43 atoms): 7,701 s on 32 vCPUs (AMD EPYC).", "ωB97X-D3(BJ) relaxation of a complex, its vibrations, and single points in four functionals, in PySCF (43 atoms): 9,985 s on 32 vCPUs (AMD EPYC).", "search for a reaction's path, with the learned potential OrbMol-v2 (43 atoms): 2,075 s on 32 vCPUs (Intel Xeon)."]}